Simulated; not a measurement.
{"what": "One Ar atom of 15 eV hits fluorinated monoclinic HfO₂(-111), with 18.3 F per nm², along the normal, as an ion from a plasma would", "aimed_at": "point 1 of an evenly scattered sequence", "series": "Other records change one of the energy, the projectile, the angle, the aim and the surface.", "method": "Born–Oppenheimer dynamics on r²SCAN forces from plane-wave PAW DFT in VASP, at a cutoff of 400 eV, with the PAW files F_GW_new, Hf_sv_GW, O_GW_new and Ar_GW, the Γ point, Gaussian smearing of 0.08 eV and no dipole correction. Our script moved the atoms by velocity Verlet, with a varying time step. The slab was relaxed in r²SCAN, to forces of 0.04 eV/Å, and starts at rest, with no thermal or zero-point motion. The Ar arrives as a neutral atom with 15 eV far from the surface, and stands for an ion that has been neutralised on its way in. The atoms at the slab's back are on weak springs, with friction and a mass of at least 16 daltons, so that they take up the shock as a deep solid would. Atoms over 4.6 Å to the side of the first contact have a weaker friction, which takes up what would have spread sideways, unless the projectile has touched them or they're off their sites. Spin-polarised states are tried as atoms come loose. They're also tried every 70 steps while a bond is broken. If a trial's state is lower, and the atom or group that gains the moment is loose, that gets the difference back as motion, having been pulled back by too high a state. Otherwise the difference is lost. Whatever comes clear of the slab is taken out of the cell, and its energy is corrected for the rest of its way by calculating it and the slab apart. The run ends 60 fs after the last atom had 1 eV or was on its way out, or at a limit of time or steps. It goes on for up to 510 fs after the hardest collision while a halogen, or a projectile heavier than He, is driven in and most of the energy is potential, since it may then rebound. If a bond has changed, an atom other than H is over 2 Å from its place, or the slab has gained or lost an atom, it's then relaxed with its back held, which is a sudden quench.", "surface": "The slab was cut from the bulk crystal, with 3 trilayers, of which the lowest is held. Some of the top layer's O were each exchanged for two F, at places that were sought with the learned potential PET-MAD and ranked in r²SCAN+rVV10. That layer is an oxyfluoride, with about a quarter of the F below the surface. Its back has the same ending, which is held too. The cell is Hf₃₆O₄₈F₄₈, over 131 Å², and 10.8 Å thick. Here only 45 atoms count as its back, and the rest are free.", "known_errors": "This is one trajectory, and no yield or mean. The first collision changes smoothly with the aim and the energy, but what leaves and what damage stays can change wholly with a shift of a few tenths of an Å, as a real surface's vibrations would bring. The surface is undamaged, where one under a plasma is soon disordered. The electrons stay in their ground state, so an ion's neutralisation energy and any heating of the electrons are left out. Along the part of its path that lies no more than 1 Å outside the slab, Lindhard and Scharff's formula puts the projectile's loss to them at 1.2 eV (8% of its energy), which is only a rough guide for so slow an atom, and ignores the slab's gap, which should lessen it. The usual cells' sizes and frictions were tested with the learned potential NEP89 and a ZBL repulsion, on 780 impacts of Ar at 25 to 75 eV on 13 surfaces, against cells of about 800 to 1,500 atoms, which for the amorphous ones were wider but no deeper. The projectile's fate was the same in 97%, and the energy that it kept differed by a mean 0.4% of the impact's. Where either cell lost an atom off its top, both lost as many in about 70%. The counts of broken bonds differed by 28% of their mean. This sort of impact hasn't been checked against measurements.", "doubts": ["Some of these results are doubtful; see the notes after them."], "depths": "Depths count down from the host's top, which is the highest atom of its own elements in the slab at rest, outside any loose molecule, and are negative above that. Bonds are judged by distance.", "first_atoms_near_the_line_of_flight_in_r²SCAN": [{"atom": "F", "depth_Å": -0.96, "off_the_line_by_Å": 1.14, "bonded_to": "2 Hf", "its_shortest_bond_Å": 2.0, "Bader_charge_e": -0.71}, {"atom": "Hf", "depth_Å": 0.48, "off_the_line_by_Å": 1.3, "bonded_to": "3 O and 4 F", "its_shortest_bond_Å": 1.96, "Bader_charge_e": 2.69}, {"atom": "O", "depth_Å": 0.09, "off_the_line_by_Å": 1.92, "bonded_to": "3 Hf", "its_shortest_bond_Å": 1.96, "Bader_charge_e": -1.25}, {"atom": "F", "depth_Å": 1.08, "off_the_line_by_Å": 0.93, "bonded_to": "3 Hf", "its_shortest_bond_Å": 2.13, "Bader_charge_e": -0.78}], "outcome_in_r²SCAN": "The Ar is reflected, and keeps 2.49 eV (16.6% of its energy). Nothing else leaves within 262 fs. Once relaxed, atoms of the slab that have moved by over 1 Å: none. The furthest move is 0.69 Å. Bonds between its remaining atoms that are broken: 1 Hf–F. New ones: none. That is only a rearrangement, within 0.2 eV of the untouched slab's energy.", "the_trajectory_in_r²SCAN": {"fs": 262, "steps": 98, "the_projectile's_greatest_depth_Å": -0.88, "its_closest_approaches_Å": {"F": 1.84, "Hf": 2.18, "O": 2.13}, "what_came_clear": [{"what": "Ar", "through": "the top", "clear_after_fs": 202, "kinetic_energy_far_away_eV": 2.49, "degrees_from_the_normal": 19, "turned_by_degrees": 161, "cost_of_the_rest_of_its_way_when_taken_out_eV": 0.01}], "greatest_kinetic_energy_of_one_of_the_slab's_atoms_eV": {"O": {"in_the_trajectory": 0.89, "from_a_head-on_collision_of_two_free_atoms": 12.25}, "Hf": {"in_the_trajectory": 1.04, "from_a_head-on_collision_of_two_free_atoms": 8.97}, "F": {"in_the_trajectory": 3.4, "from_a_head-on_collision_of_two_free_atoms": 13.11}}, "where_the_energy_is_at_the_end_eV": {"the_motion_of_all_that_left": 2.49, "the_motion_of_all_that_stayed": 4.73, "potential_energy": 5.24, "taken_up_by_friction": 2.87, "lost_by_the_total's_error": -0.32}, "some_steps": {"columns": ["fs", "the projectile's depth, Å", "its kinetic energy, eV", "its nearest atom, Å", "the slab's kinetic energy, eV", "the potential energy, eV"], "rows": [[1.3, -4.02, 15.02, "F 3.27", 0.0, -0.02], [8.9, -3.37, 14.92, "F 2.67", 0.0, 0.09], [16.7, -2.72, 13.82, "F 2.13", 0.06, 1.13], [25.1, -2.09, 9.61, "F 1.84", 1.57, 3.84], [35.6, -1.49, 6.12, "F 2.18", 3.27, 5.63], [52.1, -0.94, 0.99, "Hf 2.18", 6.58, 7.49], [82.1, -1.14, 1.16, "F 2.49", 4.36, 9.4], [127.1, -2.32, 2.24, "F 2.79", 5.58, 6.55], [145.1, -2.9, 2.41, "F 2.94", 5.72, 5.99], [163.1, -3.48, 2.48, "F 3.04", 5.84, 5.61], [199.1, -4.67, 2.5, "F 3.60", 4.47, 6.43], [241.1, null, null, null, 5.18, 5.11]]}}, "the_hardest_collision": {"about": "The step with the greatest force on the projectile, before anything had left. Its potential energy counts from the slab at rest and the projectile far away, and is a single point in each method on r²SCAN's structures.", "fs": 25.1, "depth_Å": -2.09, "nearest_atom": "F", "distance_Å": 1.84, "r²SCAN_force_eV_per_Å": 12.1, "the_projectile's_kinetic_energy_eV": 9.61, "potential_energy_eV": {"r²SCAN": 3.84, "r²SCAN+rVV10": 3.67, "PBEsol": 3.61, "RPBE": 4.4}, "the_methods'_spread": "0.79 eV, which is 5% of the impact's energy"}, "afterwards": {"about": "The slab was relaxed in r²SCAN to forces of 0.06 eV/Å, which can leave a few tenths of an eV of strain. The lasting energy is that of this slab, and of each atom or group that was taken out, relaxed and at rest, over the untouched slab's and the free projectile's. The other methods' are single points on r²SCAN's structures.", "lasting_energy_eV (negative is downhill)": {"r²SCAN": -0.02, "r²SCAN+rVV10": 0.02, "PBEsol": 0.0, "RPBE": -0.17}, "methods_on_its_sign": "too near zero to tell"}, "starting_structure": {"about": "36 atoms at and beneath the first contact, relaxed in r²SCAN. All places are in Cartesian Å, with x and y from the aim, and z from the host's top. The line of flight crosses x = y = 0 at z = 3.78.", "cell": [[11.87, 0.0, 0.0], [-4.945, 11.033, 0.0], [0.0, 0.0, 24.8]], "r²SCAN_gap_on_these_k-points_eV": 5.22, "atoms": ["F -0.35 3.53 1.78", "F -1.01 -3.82 1.78", "F 1.84 -3.21 1.19", "F -3.76 0.47 1.19", "F 0.22 -1.12 0.96", "F 2.80 -0.61 0.89", "F -2.80 3.07 0.89", "F 1.07 1.84 0.64", "F -2.29 -2.15 0.33", "F 3.97 1.53 0.33", "Hf -0.69 3.01 0.00", "Hf -1.35 -4.34 0.00", "O -1.52 1.18 -0.09", "O 4.09 -2.50 -0.09", "Hf 1.99 -2.06 -0.30", "Hf -3.61 1.62 -0.29", "Hf -1.10 -0.69 -0.48", "F -0.04 -2.76 -0.73", "F 0.62 4.60 -0.72", "Hf 2.21 1.47 -0.98", "Hf -4.06 -2.20 -0.98", "F 0.90 -0.24 -1.08", "O -3.17 -0.35 -1.21", "O 3.09 3.33 -1.21", "O 3.35 -0.26 -1.43", "O -2.25 3.42 -1.43", "O 0.46 2.26 -1.71", "O -1.10 -1.10 -2.42", "O 1.71 -2.06 -2.73", "O 2.50 1.56 -3.08", "Hf -2.79 -0.16 -3.35", "O -1.51 1.39 -3.54", "Hf 2.99 -0.50 -3.55", "Hf 0.44 2.02 -3.77", "Hf -0.03 -2.00 -3.97", "O 0.94 -0.04 -4.25"]}, "notes_on_the_results": {"doubts": ["The total energy rose by up to 0.32 eV (2% of the impact's energy)."]}, "run_times": ["r²SCAN relaxation in VASP (132 atoms): 1,731 s on 32 vCPUs (AMD EPYC).", "single points of a free atom or molecule in VASP, in several spin states (r²SCAN) (1 atoms): 32 s on 16 vCPUs (AMD EPYC).", "a leg of a r²SCAN trajectory in VASP, 2 runs (133 atoms): 779 to 7,243 s each on 32 vCPUs (AMD EPYC, Intel Xeon).", "single points in VASP (r²SCAN, r²SCAN+rVV10, PBEsol, RPBE), 3 runs (132 to 133 atoms): 383 to 506 s each on 32 vCPUs (AMD EPYC).", "single points of a free atom or molecule in VASP, in several spin states (r²SCAN, r²SCAN+rVV10, PBEsol, RPBE) (1 atoms): 54 s on 16 vCPUs (AMD EPYC).", "r²SCAN relaxation in VASP, after an impact (132 atoms): 3,152 s on 32 vCPUs (AMD EPYC).", "r²SCAN single point in VASP, with Bader's charges by critic2 (132 atoms): 262 s on 32 vCPUs (AMD EPYC)."]}